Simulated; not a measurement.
{"film": "amorphous Ga–Zn oxide (Ga:Zn = 5:1)", "defect": "a doubly ionised oxygen vacancy", "series": "Oxygen vacancies in whole cells of amorphous In–Ga–Zn oxides, from film to film", "method": "Plane-wave PAW DFT in our DFT code, at the one k-point (¼, ¼, ¼) and at the film's own fixed lattice. r²SCAN found the structures, with the middle of a smooth cutoff at 330 eV in the searches and then at 540 eV. HSE06, DD-PBE0 and HISS are single points at those structures, at 510 eV. DD-PBE0 has 1/ε∞ = 0.309 of exact exchange, by the film's calculated ε∞, and HISS is a double range-separated hybrid. An even number of electrons was relaxed without spin, and then tested for a lower magnetic state in r²SCAN, but not in the hybrids. \"HSE06, relaxed\" has each structure converged again in HSE06. The search alone was at the k-point (½, ½, ½). A site is named by the metals about its O in the perfect film. A vacancy's site is the O's place that is left over when all O are matched to those by the least movement. The vacancy was relaxed at every O, and again with each near O halfway into it. Further starts came from a learned potential, which relaxed nine hard shakes at every O, and annealed the 16 lowest sites for 16 ps at up to 900 K. The neutral vacancy was relaxed at every O and about the lowest ionised forms, with metals drawn together, but had no anneal of its own, which may raise the level. A neutral form counts only if it keeps its electrons, though one that gives them to the conduction band may lie lower. A minimum or a hop wasn't kept if its atoms that move over 0.5 Å (16 or more, for a neutral form) form a chain across the cell, and so join their own images. A glass can relax for good when it's disturbed. So at low or limiting minima the defect was undone and the film relaxed, and any gain of over 0.05 eV was added back there, and at each minimum that is nearer to that film than to the first. That test can miss a gain, so a low site may still owe some of its depth to one. It can also find a gain that a form hadn't taken, which puts that form too high. A vacancy's O was put back in its own place and in other holes, 24 of them for the lowest sites. Hops between those minima were then tried in rounds, the likeliest to carry the flow first, by nudged elastic bands, and each saddle was converged and relaxed down both sides. It gets the lesser of their gains, and lies no lower than either. A converged elastic band also joins its own ends, at its top, and a low one that failed to was run longer, with twice the images. A band can step over a narrow saddle or a gain, or pass through a minimum or a hop that spans the cell, and so may join its ends too low. A minimum's chain across the cell was counted from the first film. But once the search had ended, up to two refused minima of charge +2 were tested further, if they lay over 0.05 eV under the lowest and had no chain as counted from a film that had relaxed for good. Each was kept if it stayed that low after more tests for a gain, and also after allowing for its change against plain vacancies in a cell four times as large. A gain that those tests found was also added back at any kept minimum that is nearer to its film than to every earlier one. The long-range barrier is the top of the lowest way that was found from a site to its own periodic image, over the cell's lowest site, without the zero-point energy. The diffusivity D is that of one defect in equilibrium on the whole periodic network, as the mean of three axes. The search aims at the lowest way in any direction, so D is often that of one channel, which repeats from cell to cell. Rates are from harmonic transition-state theory with quantum modes and no thermal expansion, times Skodje and Truhlar's tunnelling factor for a parabolic barrier. A prefactor is one saddle's rate divided by exp(−barrier/kT), so it includes the zero-point energy, which the barrier leaves out. Every method's rate has r²SCAN's prefactor, in which any other mode within 15 cm⁻¹ of zero counts as 15. The modes are the whole cell's, at the search's settings. A site's share of the time includes its vibrations' free energy, and a rate from the lowest site counts only for that site's share. Only the sites and saddles that matter most were converged at 540 eV, and have their own hybrids and modes. The rest keep the search's energies, moved as those moved on average, though a hybrid can reorder them by a few tenths of an eV. A linear fit of ours, of the hybrids' energies to interatomic distances, then picked any further minima of charge +2 that a hybrid might put under the lowest, and up to three of those were converged too. One was passed over if it lay in another relaxed film, or if its own or a neighbour's undoing showed a gain in r²SCAN, or by that fit one of over half its depth in a hybrid. No value is the fit's. It also picked saddles to converge, where their assumed heights made a hybrid's way across seem too low or too high. A step's free energy is never taken as lower than that of either end. Where unconverged minima more than halved D in that way, the weightiest were converged too. A missed hop would make D too low, and a missed deeper site too high. A real film also has rarer and deeper sites than one cell, and other defects that trap, so fewer defects should move more slowly there. A formation energy has the Fermi level at the same method's conduction edge, with the atoms at rest, counts O from ½O₂ and H from ½H₂, and has Kumagai and Oba's correction for a charge's images, as the mean over the cell's converged structures at that charge. The level is the Fermi level at which the lowest forms that were found at the two charges tie, wherever they lie in the cell. It's counted from that edge, so one in the gap is negative. D is the vacancy's, as the net flow of O that it carries, and not a tracer's. D at the edge is for the Fermi level at the conduction edge, if the ionised vacancy freely becomes the cell's lowest neutral one, which is assumed not to move. That one's hops would raise it, and a lower neutral form would lower it. It leaves out the charge +1, and the change in vibrations between those two. In, Ga and Zn count as bonded to O within 2.65, 2.35 and 2.5 Å, and to H within 2.45, 2.2 and 2.25. A bond to O is broken or made if it passes that by 0.15 Å on both sides.", "film's_making": "The film is modelled by 8 cubic, periodic and stoichiometric cells of 174 atoms, with no surface and no hydrogen of their own. A learned potential cooled each from a melt, at 10 K/ps from 1,900 to 700 K, at no pressure. r²SCAN relaxed the cells to zero pressure, though a cube keeps a shear stress of about 1 GPa, and aged them: it put a vacancy (neutral, and +2) or a proton at each O, or a hydride beside each metal atom, relaxed, undid that and relaxed again, and kept any form that was over 0.04 eV lower with no O–O or metal–metal bond. A wider search can still find lower ones. A sputtered or ALD film isn't made so, and its structure may differ.", "known_errors": "An ionised vacancy's change fills much of so small a cell, so one cell's figures are rough. In six cells of different compositions, r²SCAN's search went on with more starts at every O, about 65% more hops and a longer anneal at 1,000 K. That found a lower way across in three, by 0.10 to 0.32 eV, and moved the barrier by 0.13 eV (root mean square; 9%) and D at 300 °C by 0.9 of a decade. In 12 cells the lowest site and the two weightiest saddles were converged again in a cell eight times as large, in r²SCAN at the lower cutoff and with no new search. The heights of 19 saddles moved by 0.27 eV (root mean square; 19% of the mean barrier), and by up to 0.8, while 5 didn't converge. None of those cells was of lowered density. A minimum that is nearer to several relaxed films than to the first takes the greatest of their gains, which may be too much. At the search's own sites every method takes r²SCAN's gain, which the lowest has in about a third of the cells. Some of a site's depth in a hybrid may be a gain of the film's that r²SCAN lacks. The remaining tests were of single hops in such films. At the full cutoff and with opposite finite differences, 12 hops' r²SCAN prefactors moved by 0.08 of a decade (root mean square; 20%), but the harmonic approximation itself wasn't tested. At the same structures, 31 r²SCAN barriers differed in VASP by 0.05 eV (root mean square; 6%). Against the RPA at the same structures, 36 barriers of defects with H were on average 12% lower in r²SCAN, and 7 to 8% in HSE06 and DD-PBE0, while HISS's scattered by 12%. For 24 of bare vacancies, the root mean square difference was 5% in HSE06 and DD-PBE0, 10% in r²SCAN and 14% in HISS.", "lab_check": "We found no measured barrier or rate that is known to be this defect's, so these values are unchecked. Models of films' anneals and transistors' drift that were built on like calculations have missed their tests against measurements.", "cell": {"name": "cell 3", "atoms": "Ga60 Zn12 O102", "side_Å": 12.83, "film's_density_g/cm³": 5.2, "defects_per_cm³": "5e+20"}, "search": "799 relaxations and 630 tried hops gave 566 minima and 294 saddles that were kept. Of those, 7 sites and 13 tops were converged at 540 eV and kept, which in r²SCAN at 300 °C have 94% of the defect's time and 70% of the resistance. The main ones are given.", "lowest_sites": [{"site": "O 94 (Ga2Zn)", "film's_change": {"furthest_move": "Ga by 1.91 Å", "move_over_0.5_Å": "2 Ga, 2 Zn and 3 O", "bonds_broken": "3 Ga–O and 1 Zn–O", "bonds_made": "5 Ga–O and 2 Zn–O"}, "over_the_lowest_eV": {"r²SCAN": 0.0, "HSE06": 0.0, "DD-PBE0": 0.0, "HISS": 0.0, "HSE06, relaxed": 0.0}, "share_of_the_defect's_time_in_r²SCAN": {"100 °C": "12%", "400 °C": "5%"}, "notes": ["Here or in a minimum beside it the film itself has relaxed for good, for which 0.19 eV, from the search, was added to every method's energy."]}, {"site": "O 94 (Ga2Zn)", "film's_change": {"furthest_move": "Ga by 1.93 Å", "move_over_0.5_Å": "2 Ga, 2 Zn and 4 O", "bonds_broken": "3 Ga–O and 2 Zn–O", "bonds_made": "5 Ga–O and 2 Zn–O"}, "over_the_lowest_eV": {"r²SCAN": 0.01, "HSE06": 0.01, "DD-PBE0": 0.03, "HISS": 0.04, "HSE06, relaxed": 0.01}, "share_of_the_defect's_time_in_r²SCAN": {"100 °C": "19%", "400 °C": "9%"}, "notes": ["Here or in a minimum beside it the film itself has relaxed for good, for which 0.19 eV, from the search, was added to every method's energy."]}, {"site": "O 159 (Ga3)", "film's_change": {"furthest_move": "Ga by 2.12 Å", "move_over_0.5_Å": "6 Ga, 15 O and 2 Zn", "bonds_broken": "7 Ga–O and 3 Zn–O", "bonds_made": "8 Ga–O and 3 Zn–O"}, "over_the_lowest_eV": {"r²SCAN": 0.11, "HSE06": 0.13, "DD-PBE0": 0.26, "HISS": 0.48, "HSE06, relaxed": 0.13}, "share_of_the_defect's_time_in_r²SCAN": {"100 °C": "41%", "400 °C": "43%"}, "notes": ["Here or in a minimum beside it the film itself has relaxed for good, for which 0.37 eV, from the search, was added to every method's energy."]}], "lowest_way_across_in_r²SCAN": {"steps": 18, "sites": "O 166 (Ga2Zn), O 163 (Ga3), O 117 (Ga4), O 84 (Ga2Zn), O 96 (Ga2Zn), O 159 (Ga3), O 151 (Ga3), O 122 (Ga2Zn), O 166 (Ga2Zn)"}, "limiting_steps": [{"step": "O moves into the vacancy", "top": "a saddle", "sites": ["Ga4", "Ga3"], "O_moves_Å": 1.62, "film's_change": {"furthest_move": "O by 1.62 Å", "move_over_0.5_Å": "5 O", "bonds_broken": "2 Ga–O and 1 Zn–O", "bonds_made": "2 Ga–O"}, "moving_O's_metals": "Ga at 1.84 Å (4 O), Ga at 1.98 Å (5 O), Ga at 2.07 Å (5 O)", "atoms_within_3.5_Å_of_the_moving_O_xyz": "O 0.00 0.00 0.00; Ga 0.79 -0.91 -1.39; Ga -0.34 0.91 1.73; Ga -0.62 1.53 -1.25; O -0.89 2.22 0.46; Ga -2.22 -1.00 -0.68; O -0.72 -2.01 -1.60; O 0.36 0.40 -2.61; O -0.25 -0.74 2.67; O -2.11 0.48 -1.81; O 1.49 1.41 1.96; Ga -0.78 -2.31 1.91; Ga 2.21 2.13 0.41; O -2.26 -2.06 0.84; O 2.48 -1.56 -1.29; O 0.48 -3.22 0.88; O 2.24 2.21 -1.44", "imaginary_wavenumber_cm⁻¹": 114, "over_the_lowest_site_eV": {"r²SCAN": 1.55, "HSE06": 1.62, "DD-PBE0": 1.7, "HISS": 1.77, "HSE06, relaxed": 1.62}, "prefactor_from_r²SCAN's_lowest_site_THz": {"100 °C": 210.0, "200 °C": 200.0, "300 °C": 200.0, "400 °C": 200.0}, "share_of_the_network's_resistance_in_r²SCAN": {"100 °C": "48%", "400 °C": "26%"}}, {"step": "the film rearranges about the defect", "top": "a saddle", "sites": ["Ga2Zn", "Ga2Zn"], "O_moves_Å": 1.48, "film's_change": {"furthest_move": "O by 1.48 Å", "move_over_0.5_Å": "4 O", "bonds_broken": "1 Ga–O", "bonds_made": "2 Ga–O"}, "moving_O's_metals": "Ga at 1.80 Å (5 O), Zn at 1.86 Å (4 O)", "atoms_within_3.5_Å_of_the_moving_O_xyz": "O 0.00 0.00 0.00; Ga -0.69 0.06 -1.66; Zn -0.49 0.16 1.78; Ga -0.88 -2.36 0.12; O -0.84 -1.75 1.89; O -1.27 -1.79 -1.60; O -0.39 1.90 -2.32; O 0.50 -0.37 -3.04; O 1.34 0.84 2.84; Ga 2.00 2.12 1.50; O -2.57 0.55 -2.06; O 3.21 0.70 0.85; Ga 0.53 3.13 -1.40; O -2.59 2.35 0.18", "imaginary_wavenumber_cm⁻¹": 139, "over_the_lowest_site_eV": {"r²SCAN": 1.52, "HSE06": 1.56, "DD-PBE0": 1.65, "HISS": 1.71, "HSE06, relaxed": 1.57}, "prefactor_from_r²SCAN's_lowest_site_THz": {"100 °C": 47.0, "200 °C": 43.0, "300 °C": 41.0, "400 °C": 40.0}, "share_of_the_network's_resistance_in_r²SCAN": {"100 °C": "16%", "400 °C": "6%"}, "sets_the_barrier_in": ["r²SCAN", "HSE06", "DD-PBE0", "HSE06, relaxed"]}, {"step": "O moves into the vacancy", "top": "a saddle", "sites": ["Ga3", "Ga4"], "O_moves_Å": 1.67, "film's_change": {"furthest_move": "O by 1.67 Å", "move_over_0.5_Å": "2 O", "bonds_broken": "1 Ga–O", "bonds_made": "2 Ga–O"}, "moving_O's_metals": "Ga at 1.84 Å (4 O), Ga at 1.98 Å (5 O), Ga at 2.06 Å (5 O)", "atoms_within_3.5_Å_of_the_moving_O_xyz": "O 0.00 0.00 0.00; Ga 0.79 -0.91 -1.38; Ga -0.30 0.94 1.71; Ga -0.61 1.51 -1.26; O -0.89 2.23 0.44; Ga -2.23 -1.04 -0.68; O -0.70 -2.02 -1.60; O 0.38 0.40 -2.61; O -0.20 -0.69 2.68; O -2.09 0.43 -1.83; O 1.53 1.43 1.93; Ga -0.77 -2.25 1.95; O -2.23 -2.09 0.85; Ga 2.27 2.18 0.40; O 2.50 -1.53 -1.28; O 0.46 -3.22 0.92; O 2.26 2.23 -1.44", "imaginary_wavenumber_cm⁻¹": 104, "over_the_lowest_site_eV": {"r²SCAN": 1.54, "HSE06": 1.58, "DD-PBE0": 1.63, "HISS": 1.63, "HSE06, relaxed": 1.58}, "prefactor_from_r²SCAN's_lowest_site_THz": {"100 °C": 43.0, "200 °C": 46.0, "300 °C": 48.0, "400 °C": 49.0}, "share_of_the_network's_resistance_in_r²SCAN": {"100 °C": "13%", "400 °C": "8%"}}, {"step": "O moves into the vacancy", "top": "a saddle", "sites": ["Ga2Zn", "Ga3"], "O_moves_Å": 1.53, "film's_change": {"furthest_move": "O by 1.53 Å", "move_over_0.5_Å": "5 O and 1 Zn", "bonds_broken": "4 Ga–O and 1 Zn–O", "bonds_made": "2 Ga–O and 1 Zn–O"}, "moving_O's_metals": "Ga at 1.80 Å (5 O), Zn at 1.86 Å (4 O)", "atoms_within_3.5_Å_of_the_moving_O_xyz": "O 0.00 0.00 0.00; Ga -0.71 0.04 -1.65; Zn -0.50 0.16 1.78; Ga -0.89 -2.39 0.13; O -0.84 -1.76 1.90; O -1.29 -1.80 -1.59; O -0.40 1.86 -2.34; O 0.50 -0.42 -3.01; O 1.34 0.83 2.84; Ga 2.00 2.10 1.48; O -2.60 0.55 -2.04; O 3.22 0.65 0.85; Ga 0.50 3.10 -1.40", "imaginary_wavenumber_cm⁻¹": 137, "over_the_lowest_site_eV": {"r²SCAN": 1.58, "HSE06": 1.59, "DD-PBE0": 1.66, "HISS": 1.65, "HSE06, relaxed": 1.59}, "prefactor_from_r²SCAN's_lowest_site_THz": {"100 °C": 98.0, "200 °C": 100.0, "300 °C": 100.0, "400 °C": 100.0}, "share_of_the_network's_resistance_in_r²SCAN": {"100 °C": "6%", "400 °C": "7%"}, "sets_the_barrier_in": ["HISS"]}], "long-range_barrier_eV": {"r²SCAN": 1.52, "HSE06": 1.56, "DD-PBE0": 1.65, "HISS": 1.65, "HSE06, relaxed": 1.57}, "its_range_across_methods": {"eV": 0.13, "percent_of_their_mean": 8}, "that_barrier_plus_the_lowest_site's_formation_energy_eV": {"r²SCAN": 4.36, "HSE06": 4.7, "DD-PBE0": 5.89, "HISS": 5.7, "HSE06, relaxed": 4.76}, "plainly_relaxed_vacancies_over_the_lowest_site_in_r²SCAN_eV": {"least": 0.0, "median": 2.23}, "level_(+2/0)_between_the_lowest_forms,_from_the_conduction_edge_eV": {"r²SCAN": -0.04, "HSE06": -0.28, "DD-PBE0": -0.78, "HISS": -0.56, "HSE06, relaxed": -0.31}, "diffusivity": {"100 °C": {"log10_of_D_in_cm²/s": {"r²SCAN": -21.5, "HSE06": -22.1, "DD-PBE0": -22.5, "HISS": -22.8, "HSE06, relaxed": -22.1}, "range_in_decades": 1.3, "log10_of_D_at_the_edge": {"r²SCAN": -21.8, "HSE06": -28.8, "DD-PBE0": -43.3, "HISS": -37.7, "HSE06, relaxed": -29.5}}, "200 °C": {"log10_of_D_in_cm²/s": {"r²SCAN": -17.2, "HSE06": -17.7, "DD-PBE0": -17.9, "HISS": -18.1, "HSE06, relaxed": -17.7}, "range_in_decades": 0.9, "log10_of_D_at_the_edge": {"r²SCAN": -17.4, "HSE06": -22.6, "DD-PBE0": -34.1, "HISS": -29.8, "HSE06, relaxed": -23.2}}, "300 °C": {"log10_of_D_in_cm²/s": {"r²SCAN": -14.4, "HSE06": -14.8, "HSE06, relaxed": -14.8}, "range_in_decades": 0.6}, "400 °C": {"log10_of_D_in_cm²/s": {"r²SCAN": -12.5, "HSE06": -12.8, "DD-PBE0": -12.8, "HISS": -12.9, "HSE06, relaxed": -12.8}, "range_in_decades": 0.4, "log10_of_D_at_the_edge": {"r²SCAN": -12.6, "HSE06": -15.8, "DD-PBE0": -23.9, "HISS": -20.9, "HSE06, relaxed": -16.2}}}, "Arrhenius_fit_of_D": {"activation_energy_eV": {"r²SCAN": 1.49, "HSE06": 1.54, "DD-PBE0": 1.61, "HISS": 1.65, "HSE06, relaxed": 1.54}, "log10_of_D0_in_cm²/s": {"r²SCAN": -1.4, "HSE06": -1.3, "DD-PBE0": -0.8, "HISS": -0.6, "HSE06, relaxed": -1.3}}, "notes": ["The defect was undone at 71 minima of charge +2, and gains of up to 0.63 eV were added back at 84 of all 566. Without that, r²SCAN's barrier in the search would be 2.02 eV and not 1.53.", "In the search's r²SCAN a refused minimum lay 0.35 eV (23% of the long-range barrier) under the lowest site, in a film that had relaxed for good, with the gain that was then known added back. It wasn't kept, as its own or a neighbouring minimum's test found a still lower film, though it may not have taken all that gain.", "In the search's r²SCAN a refused minimum lay 0.31 eV (21% of the long-range barrier) under the lowest site, in a film that had relaxed for good, with the gain that was then known added back. It wasn't kept, as its own or a neighbouring minimum's test found a still lower film, though it may not have taken all that gain."], "run_times": ["rough r²SCAN relaxations of a search, in our DFT code, 306 runs (174 atoms): 50 to 1,490 s each on 4 vCPUs (AMD EPYC, Intel Xeon).", "rough r²SCAN searches for saddles, from guesses or nudged elastic bands, with their descents, in our DFT code, 585 runs (173 atoms): 78 to 5,421 s each on 4 vCPUs (AMD EPYC, Intel Xeon).", "rough r²SCAN nudged elastic bands with twice the images, and their saddles and descents, in our DFT code, 3 runs (173 atoms): 1,073 to 1,606 s each on 8 vCPUs (AMD EPYC 9755, Intel Xeon).", "rough r²SCAN searches for saddles, from guesses or nudged elastic bands, with their descents, in our DFT code, 45 runs (173 atoms): 93 to 1,450 s each on 8 vCPUs (AMD EPYC, Intel Xeon).", "rough r²SCAN relaxations of a search, in our DFT code, 2 runs (174 atoms): 84 to 177 s each on 8 vCPUs (AMD EPYC, Intel Xeon).", "rough r²SCAN relaxations of a search, in our DFT code, 6 runs (174 atoms): 10 to 20 s each on one H100.", "r²SCAN relaxation and single point, in our DFT code, 7 runs (173 atoms): 291 to 433 s each on 8 vCPUs (AMD EPYC 9755).", "single points in HSE06, DD-PBE0, HISS, with the search for lower states, in our DFT code, 20 runs (173 atoms): 36 to 63 s each on one H100.", "HSE06 relaxation and single point, in our DFT code, 7 runs (173 atoms): 20 to 30 s each on one H100.", "the whole cell's rough r²SCAN force constants, by finite differences, in our DFT code, 20 runs (173 atoms): 112 to 144 s each on one H100.", "r²SCAN saddle search and single point, in our DFT code, 13 runs (173 atoms): 306 to 507 s each on 8 vCPUs (AMD EPYC, AMD EPYC 9755, Intel Xeon).", "HSE06 saddle search and single point, in our DFT code, 13 runs (173 atoms): 24 to 31 s each on one H100.", "the molecule O₂ in each method, in our DFT code (2 atoms): 44 s on one H200."]}